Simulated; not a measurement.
{"reaction": "Hf(MeCp)2(CH3)2 + SiH3NHSiH3 → Hf(N(SiH3)2)(MeCp)(CH3)2 + MeCpH", "site": "SiH3NHSiH3 stands for an imide bridge. The surface is silicon nitride.", "what": "Exchange. It breaks Hf–C and H–N, and makes Hf–N and H–C.", "abbreviations": {"MeCpH": "1-methylcyclopentadiene, C6H8", "MeCp": "methylcyclopentadienyl, C6H7"}, "about": "In area-selective deposition, unwanted growth often starts at a few sites or flaws of the surface that should stay bare. This is one first reaction at such a site, of a precursor, a fragment of one, an inhibitor, a co-reactant or a by-product. The second reactant is a small molecule that stands for one site of a surface, and its other groups only cap the bonds that would go on into the solid. It's free in the gas, so it lacks the solid's stiffness, crowding and neighbouring sites, and a cap that bends round and binds can set a value or a trend. Each molecule is taken as a monomer, though some dimerise, as many of Al's do. The entropies and rates are those of two free molecules, so they don't give a chance of sticking to a surface. The reaction was listed by rule, so the same pair may react faster in another way, and its molecules may never have been made. A complex may be held by a cap, and needn't be the lowest. Formulas show which atoms were joined at the start, and no multiple bonds.", "method": {"program": "PySCF 2.15.1, in Gaussian basis sets with density fitting. Elements beyond Kr have scalar-relativistic core potentials, and lighter ones no relativity.", "search": "The learned potential OrbMol-v2 searched each molecule's shapes, conformers and spins. It sought the path from random guesses with the bonds half made, and by drawing the free molecules together, and followed each saddle down on both sides. Isomers of one complex are taken to interconvert freely.", "structures": "The lowest few forms of each molecule and the lowest path's saddles were relaxed in ωB97X-D3(BJ), in def2-TZVP with def2-SVP on C and H. So were that path's intermediates, and the reactants' complex and the deepest one where the potential binds them by over 34 kJ/mol, in one whole spin. That functional also gave the harmonic vibrations (by finite differences), the dipoles, the Mayer bond orders and the Hirshfeld charges, whose free atoms are spherical, spin-restricted Hartree–Fock ones.", "energies": "Single points on those structures in def2-TZVPD, with no counterpoise correction. ωB97M-V is the main method, and each molecule has the spin that is lowest in it. Open shells are unrestricted, and so is a singlet saddle, pair's complex or molecule with a partly filled d shell, where ωB97X-D3(BJ) finds that lower. Those states were tested for stability only in that functional, from which the others start. The d⁰ molecules of Cr, Ru and Os were tested too, unless a doubt says otherwise, but are taken as open shells only where all four functionals prefer that by 8 kJ/mol or more, since exact exchange favours it. Other singlet molecules are restricted and untested. r²SCAN has no exact exchange, and usually puts barriers too low. Spin–orbit coupling is left out, but for the levels of free O, OH and halogen atoms, which are from separate first-order PBE0 runs in our DFT code.", "thermal_terms": "Ideal gases at 1 bar, of rigid rotors with unscaled harmonic vibrations, each in one conformer. The entropy of modes under about 100 cm⁻¹ is damped by Grimme's formula. All the methods share these terms.", "rates": "Transition-state theory from the free reactants over each saddle, with Eckart's tunnelling. That is in series with their meeting, as hard spheres 5 Å across, and with the products' parting, by detailed balance with such a meeting (or for a single product, with its falling apart at kT/h). They're forward rates, in the limit of high pressure, with any complex in a steady state. An error of 10 kJ/mol changes one eightfold at 300 °C. The shared entropies' error can be tenfold too, and isn't in the spread."}, "known_errors": ["Against measurements on small molecules, ωB97M-V missed three of our five marks. Its reaction enthalpies are off by 7 kJ/mol on average (8%) in 27 cases with no transition metal, which passed, and by 20 (24%) in 14 with one, which missed. Its 16 rates of abstraction are off threefold on average, which passed. Its 12 other rates are off twentyfold, and their changes between like cases by 106%, which missed. The worst are its only two of transition metals: Ti(NMe2)4 with NH3 is ten million times too slow, for no known reason, and Fe(CO)4 with H2, which changes spin, 20,000 times too fast. Its 20 activation energies are off by 7 kJ/mol (42%), which missed. In that order CCSD(T), which lacks that Ti case, is off by 6%, 16%, elevenfold, eightfold and 21%. Four more cases have no calculated rate. Nearly all the rates are of silanes and germanes, and none is of Mo, W, Ru, Rh or Ir, nor of an exchange between centres, a silylation, an addition to an oxo or a transfer of O.", "In 47 random cases with a rate, most of them small, a separate search from other random starts gave one over ten times higher in 1 (2%), by 300,000 times, and over ten times lower in 2.", "DFT refines only the potential's lowest saddle for a stage, unless that fails. ", "No site's model was checked against a measurement on a surface. So a small difference between two sites may be chance."], "molecules": {"Hf(MeCp)2(CH3)2": {"spin": "singlet", "reacting_bonds": ["Hf–C 2.49 Å, order 0.36; summed over that group's 5 donor atoms, 1.62"], "charges_e": ["Hf +0.53"], "dipole_D": 1.94, "symmetry_number": 2}, "SiH3NHSiH3": {"spin": "singlet", "reacting_bonds": ["H–N 1.01 Å, order 0.91"], "dipole_D": 0.92, "symmetry_number": 2}, "Hf(N(SiH3)2)(MeCp)(CH3)2": {"spin": "singlet", "reacting_bonds": ["Hf–N 2.07 Å, order 0.86"], "charges_e": ["Hf +0.65"], "dipole_D": 1.84, "symmetry_number": 1}, "MeCpH": {"spin": "singlet", "reacting_bonds": ["H–C 1.11 Å, order 0.92"], "dipole_D": 0.74, "symmetry_number": 1}}, "reaction_enthalpy_at_298_K_kJ_mol": {"ωB97M-V": 64.2, "PW6B95-D3(BJ)": 66.7, "PBE0-D3(BJ)": 58.7, "r²SCAN-D4": 54.7, "range": "12.0 kJ/mol, 20% of their mean size", "signs": "agree"}, "of_which_zero_point_kJ_mol": -7.8, "reaction_entropy_at_298_K_J_mol_K": 32.3, "ωB97M-V_reaction_free_energy_at_1_bar_kJ_mol": {"100 °C": 52.4, "200 °C": 49.6, "300 °C": 46.9, "400 °C": 44.3}, "paths": [{"whole_spin": "singlet", "tries": 160, "path": "The lowest found. A lower one may exist.", "stages": [{"saddle_between": "the reactants' complex and the products' complex, by descents on the potential, whose saddle is like this one", "imaginary_mode_cm-1": "1311i", "enthalpy_over_the_free_reactants_at_298_K_kJ_mol": {"ωB97M-V": 127.1, "PW6B95-D3(BJ)": 123.8, "PBE0-D3(BJ)": 113.2, "r²SCAN-D4": 110.5, "range": "16.6 kJ/mol, 14% of their mean size", "signs": "agree"}, "of_which_zero_point_kJ_mol": -7.2, "entropy_at_298_K_J_mol_K": -202.8, "parting": ["Hf–C 2.67 Å, order 0.36; summed over that group's 5 donor atoms, 0.65", "H–N 1.40 Å, order 0.27"], "forming": ["Hf–N 2.21 Å, order 0.58", "H–C 1.35 Å, order 0.55"], "charge_on_the_first_reactants_atoms_e": 0.1, "structure_Å": "Hf 0.00 0.00 0.00; C -0.55 -2.18 -0.22; H -1.22 -2.40 -1.07; H 0.37 -2.75 -0.38; H -1.02 -2.60 0.69; C 1.24 -0.60 1.77; H 1.89 -1.45 1.49; H 1.87 0.17 2.24; H 0.55 -0.98 2.54; C -3.19 2.08 3.41; H -4.18 2.03 2.93; H -3.05 1.17 4.01; H -3.20 2.94 4.11; C -2.09 2.25 2.40; C -0.78 1.83 2.52; H -0.36 1.27 3.35; C -0.04 2.29 1.36; H 1.04 2.24 1.24; C -0.91 3.02 0.54; H -0.68 3.50 -0.41; C -2.23 2.89 1.10; H -3.09 3.49 0.80; C 3.50 0.79 -0.17; H 3.37 1.60 0.56; H 3.77 -0.12 0.38; H 4.36 1.06 -0.81; C 2.27 0.59 -1.00; C 1.84 -0.63 -1.59; H 2.31 -1.60 -1.45; C 0.68 -0.37 -2.37; H 0.11 -1.11 -2.93; C 0.38 1.00 -2.26; H -0.45 1.53 -2.74; C 1.35 1.59 -1.41; H 1.41 2.65 -1.13; Si -2.95 0.53 -1.59; H -2.43 -0.44 -2.58; H -4.42 0.29 -1.44; H -2.76 1.91 -2.11; N -2.18 0.40 -0.04; H -2.33 1.69 0.49; Si -3.02 -0.66 1.06; H -2.14 -1.02 2.20; H -4.22 0.04 1.59; H -3.50 -1.89 0.38"}]}], "rates": {"°C": [100, 200, 300, 400], "log10_rate_constant_cm3_per_molecule_and_s": {"ωB97M-V": [-34.2, -30.5, -28.0, -26.1], "PW6B95-D3(BJ)": [-33.8, -30.1, -27.7, -25.9], "PBE0-D3(BJ)": [-32.3, -29.0, -26.7, -25.1], "r²SCAN-D4": [-31.9, -28.7, -26.5, -24.8], "range": [2.3, 1.8, 1.5, 1.3]}, "ωB97M-V_log10_chance_per_collision": [-24.7, -21.0, -18.5, -16.7], "ωB97M-V_limited_at_300_°C_by": "a saddle", "ωB97M-V_tunnelling_factor_at_the_highest_saddle": [3.6, 2.1, 1.6, 1.4]}, "run_times": ["search over shapes, conformers and spins, with the learned potential OrbMol-v2, 2 runs (31 to 35 atoms): 196 to 327 s each on 16 vCPUs (AMD EPYC).", "ωB97X-D3(BJ) relaxations and vibrations, and single points in four functionals, in PySCF, 2 runs (31 to 35 atoms): 3,940 to 4,568 s each on 16 vCPUs (AMD EPYC).", "search over shapes, conformers and spins, with the learned potential OrbMol-v2, 2 runs (10 to 14 atoms): 15 to 27 s each on 4 vCPUs (AMD EPYC).", "ωB97X-D3(BJ) relaxations and vibrations, and single points in four functionals, in PySCF, 2 runs (10 to 14 atoms): 154 to 354 s each on 4 vCPUs (AMD EPYC, Intel Xeon).", "search for a reaction's path, with the learned potential OrbMol-v2 (45 atoms): 1,681 s on 16 vCPUs (Intel Xeon).", "ωB97X-D3(BJ) saddle search and vibrations, and single points in four functionals, in PySCF (45 atoms): 8,981 s on 32 vCPUs (AMD EPYC).", "search for a reaction's path, with the learned potential OrbMol-v2 (45 atoms): 3,346 s on 32 vCPUs (AMD EPYC)."]}